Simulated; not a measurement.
{"formula": "Bi2(CO3)3", "space_group": "I2_13", "property": "surface energy and band edges", "of": {"face": "(2 1 1)", "terminations": ["O, with Bi at 0.15 Å beneath it as cut", "O, with O at 0.57 Å and Bi at 0.82 Å beneath it as cut"]}, "method": {"name": "r²SCAN on a slab", "program": "dft"}, "notes": ["The cut breaks 12.0 Bi–O (2.43 to 2.66 Å) bonds per nm², for the two new faces together.", "The slab's two sides differ, so its energy and stress are their means, and any pair of numbers is in the order of the terminations.", "The slab is bare and stoichiometric. A learned potential (PET-OMat) chose its cut.", "The values leave out spin–orbit coupling.", "The remaining notes are on the crystal's structure and ground state.", "With spin–orbit coupling a gap in r²SCAN is usually too narrow, so it needn't be nearer the real one than the gap without."], "caution": "Some of these results are doubtful; see the notes after them.", "values": {"mean_surface_energy_J_per_m2": null, "ionisation_energy_eV": null, "electron_affinity_eV": null}, "structure": {"cell": {"a": 9.42}, "sites": [["Bi", "8a", 0.0311, 0.0311, 0.0311], ["C", "12b", 0.3332, 0, 0.25], ["O", "12b", 0.4684, 0, 0.25], ["O", "24c", 0.0006, 0.1307, 0.2668]], "relaxed_in": "r²SCAN", "starting_structure": "a guess, made by putting other elements into another crystal's structure, and relaxing or resizing it with learned potentials", "slab": {"atoms": 140, "thickness_A": 19.2, "surface_cell": {"a": 8.16, "b": 13.32, "gamma": 90.0}}}, "ground_state": {"method": "r²SCAN", "program": "dft", "energy_above_hull_meV_per_atom": 0, "magnetic_order": "none"}, "notes_on_the_results": {"notes": ["As cut, the slab has an electric field inside, from a polar cut or from charge that passes between its sides, and it wasn't relaxed. Another termination of this face needn't have one. Such a field tilts a slab's levels, and makes its energy depend on its thickness. So its figures are unreliable, and none is given as a value.", "The remaining notes are on the crystal's structure and ground state.", "Without spin–orbit coupling, a wide gap in r²SCAN of an oxide of Bi is typically within about 10% of the measured edge of absorption."], "on_the_method": {"known_error": "None applies, since it gives no value."}}, "run_times": {"this_property": ["The learned potential PET-OMat, first guess at the structure, which DFT may not use (28 atoms): 12 s on 4 vCPUs (AMD EPYC).", "The learned potential PET-OMat, screening and relaxations of candidate slabs, 5 runs: from 3.5 min (at most 128 atoms, 1 face) to 9.3 min (at most 128 atoms, 6 faces) on 16 vCPUs (AMD EPYC), summing to 29 min.", "r²SCAN single point, 19 runs: from 9 s (28 atoms, 42 k-points) to 10 min (168 atoms, 24 k-points, cell with vacuum) on 16 vCPUs (AMD EPYC), summing to 48 min.", "r²SCAN single point (28 atoms, 54 k-points): 36 s on 4 vCPUs (AMD EPYC).", "r²SCAN relaxation in a fixed cell, 4 runs (4 k-points, cell with vacuum): from 75 s (112 atoms, 11 steps) to 7.0 min (168 atoms, 22 steps) on 16 vCPUs (AMD EPYC), summing to 14 min.", "r²SCAN single point with band energies, 2 runs (168 atoms, cell with vacuum): 1.8 min (4 k-points, bands at 6 k-points) and 5.1 min (6 k-points, bands at 17 k-points) on 16 vCPUs (AMD EPYC).", "r²SCAN single point with band energies (28 atoms, 3×3×3 k-mesh, bands at 1 k-point): 12 s on 4 vCPUs (AMD EPYC).", "HSE06 single point with band energies (28 atoms, 3×3×3 k-mesh, bands at 3 k-points): 33 s on 16 vCPUs (AMD EPYC).", "HSE06 single point, 2 runs (112 atoms, cell with vacuum): 64 s (1 k-point) and 2.8 min (2 k-points) on 16 vCPUs (AMD EPYC).", "Together these used 27 vCPU-hours.", "These runs were for 4 cuts of its faces together."]}}